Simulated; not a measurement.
{"series": "Ordered monolayers: R–COOH → RCOO* + ½ H₂; bare Rh(111); 2.68 molecules per nm²", "what_changes": "the tail", "about": "These values are gathered from the members' own records, and the series may have further members that aren't given here. A pair of members is compared in the methods that have both. The methods disagree on it if two put it in opposite orders, each by more than any stated margin, and it's otherwise too close to tell if one is within that margin. Signs are counted likewise. A percentage is null where the mean size is within the margin. Agreement between methods doesn't show that they're right.", "quantities": [{"quantity": "the energy of the equation, per molecule, in eV", "methods_and_checks": ["Plane-wave PAW DFT in VASP 6.6.1, at 0 K with no vibrations. rev-vdW-DF2 relaxed the structures, and r²SCAN+rVV10, optB88-vdW and BEEF-vdW are single points on those. These calculations missed our marks against measured monolayers, as their changes of work function are off by 69 to 87%, mostly too negative, and their energies are unchecked. A second, harder search of 55 random layers found a packing over 0.1 eV lower for 3 of them, by up to 0.3 eV (16%). It moved their changes of work function, which depend strongly on the packing, by about 0.14 eV (12%) on average, and by up to 1.6 eV."], "members": [{"member": "R = 1H,1H,2H,2H-perfluorohexyl", "rev-vdW-DF2": -1.25, "r²SCAN+rVV10": -1.52, "optB88-vdW": -1.57, "BEEF-vdW": -1.05}, {"member": "R = pentafluorophenyl", "note": "A ring has leant over, and binds the metal through its own carbons, so its values are unlike an upright layer's, which in BEEF-vdW is often the lower.", "rev-vdW-DF2": -1.65, "r²SCAN+rVV10": -2.09, "optB88-vdW": -1.7, "BEEF-vdW": -0.75}, {"member": "R = 1H,1H,2H,2H-perfluorodecyl", "rev-vdW-DF2": -1.56, "r²SCAN+rVV10": -1.9, "optB88-vdW": -2.1, "BEEF-vdW": -1.46}], "agreement": {"margin": 0.1, "all methods": {"on_each_member's_sign": {"agree": 3, "disagree": 0}, "on_each_pair's_order": {"agree": 1, "disagree": 2}}, "r²SCAN+rVV10 against rev-vdW-DF2": {"on_each_member's_sign": {"agree": 3, "disagree": 0}, "on_each_pair's_order": {"agree": 2, "disagree": 0, "too_close_to_tell": 1}, "mean_difference": -0.35, "mean_absolute_difference_as_percent_of_the_mean_size": 23.5, "mean_absolute_difference_in_changes_between_members_as_percent_of_their_mean_size": 42.5}, "optB88-vdW against rev-vdW-DF2": {"on_each_member's_sign": {"agree": 3, "disagree": 0}, "on_each_pair's_order": {"agree": 2, "disagree": 0, "too_close_to_tell": 1}, "mean_difference": -0.303, "mean_absolute_difference_as_percent_of_the_mean_size": 20.4, "mean_absolute_difference_in_changes_between_members_as_percent_of_their_mean_size": 122.5}, "BEEF-vdW against rev-vdW-DF2": {"on_each_member's_sign": {"agree": 3, "disagree": 0}, "on_each_pair's_order": {"agree": 1, "disagree": 1, "too_close_to_tell": 1}, "mean_difference": 0.4, "mean_absolute_difference_as_percent_of_the_mean_size": 26.9, "mean_absolute_difference_in_changes_between_members_as_percent_of_their_mean_size": 200.0}}}, {"quantity": "the change of work function, in eV", "methods_and_checks": ["Plane-wave PAW DFT in VASP 6.6.1, at 0 K with no vibrations. rev-vdW-DF2 relaxed the structures, and r²SCAN+rVV10, optB88-vdW and BEEF-vdW are single points on those. These calculations missed our marks against measured monolayers, as their changes of work function are off by 69 to 87%, mostly too negative, and their energies are unchecked. A second, harder search of 55 random layers found a packing over 0.1 eV lower for 3 of them, by up to 0.3 eV (16%). It moved their changes of work function, which depend strongly on the packing, by about 0.14 eV (12%) on average, and by up to 1.6 eV."], "members": [{"member": "R = 1H,1H,2H,2H-perfluorohexyl", "rev-vdW-DF2": -0.5, "r²SCAN+rVV10": -0.45, "optB88-vdW": -0.46, "BEEF-vdW": -0.32}, {"member": "R = pentafluorophenyl", "note": "A ring has leant over, and binds the metal through its own carbons, so its values are unlike an upright layer's, which in BEEF-vdW is often the lower.", "rev-vdW-DF2": 0.47, "r²SCAN+rVV10": 0.54, "optB88-vdW": 0.54, "BEEF-vdW": 0.71}, {"member": "R = 1H,1H,2H,2H-perfluorodecyl", "rev-vdW-DF2": -0.84, "r²SCAN+rVV10": -0.81, "optB88-vdW": -0.8, "BEEF-vdW": -0.68}], "agreement": {"margin": 0.3, "all methods": {"on_each_member's_sign": {"agree": 3, "disagree": 0}, "on_each_pair's_order": {"agree": 3, "disagree": 0}}, "r²SCAN+rVV10 against rev-vdW-DF2": {"on_each_member's_sign": {"agree": 3, "disagree": 0}, "on_each_pair's_order": {"agree": 3, "disagree": 0}, "mean_difference": 0.05, "mean_absolute_difference_as_percent_of_the_mean_size": 8.3, "mean_absolute_difference_in_changes_between_members_as_percent_of_their_mean_size": 3.1}, "optB88-vdW against rev-vdW-DF2": {"on_each_member's_sign": {"agree": 3, "disagree": 0}, "on_each_pair's_order": {"agree": 3, "disagree": 0}, "mean_difference": 0.05, "mean_absolute_difference_as_percent_of_the_mean_size": 8.3, "mean_absolute_difference_in_changes_between_members_as_percent_of_their_mean_size": 2.3}, "BEEF-vdW against rev-vdW-DF2": {"on_each_member's_sign": {"agree": 3, "disagree": 0}, "on_each_pair's_order": {"agree": 3, "disagree": 0}, "mean_difference": 0.193, "mean_absolute_difference_as_percent_of_the_mean_size": 32.0, "mean_absolute_difference_in_changes_between_members_as_percent_of_their_mean_size": 6.1}}}]}